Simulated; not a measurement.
{"formula": "SrMgGe2O6", "space_group": "C2/c", "property": "lattice thermal conductivity", "of": {"temperature_K": 300}, "method": {"name": "the phonons' Boltzmann equation with three-phonon, four-phonon and isotope scattering, and wave-like tunnelling between branches, on forces from r²SCAN", "program": "The DFT code, phono3py 4.13 and FourPhonon 1.3, with our own scripts for the force constants", "known_error": "In our test of r²SCAN near 300 K on 44 crystals that are bonded in three dimensions, it lay typically 13% above single crystals' measured values and 50% above polycrystals', and one in ten was off by a factor of 2."}, "notes": ["The crystal is taken as perfectly ordered, and any mixing of its elements on one kind of site, as in a solid solution, would usually lower the conductivity, and greatly if their masses differ widely.", "The conductivity is a mean over directions, for the perfect lattice as it is at 0 K, whether or not that survives to this temperature.", "The force constants were fitted to the forces in 70 randomly displaced supercells, with Born charges found by perturbation theory with r²SCAN.", "The strongest bonds set the cubic forces' share, which says little of a loosely held atom.", "The carriers' medians are weighted by the heat that each mode carries, and that of the free path needn't be the product of the other two. These medians follow whichever modes still carry the heat, so more scattering can raise them.", "Branches are counted from the lowest at each wavevector.", "The phonons' mesh has 350 wavevectors, and a listed mode's share of the heat is that of all its equivalent wavevectors together. The modes nearest Γ also stand for the longer waves that the mesh misses, so their shares, and those of the lowest frequencies, depend on the mesh.", "Tunnelling between branches is in the conductivity, and is left out of the shares of the heat and of the medians.", "Wavevectors q are in the reciprocal axes of the conventional cell.", "The remaining notes are on the crystal's structure and ground state.", "The gap in r²SCAN is typically 20 to 30% too narrow, by our tests."], "values": {"conductivity_W_per_m_K": 5.2, "conductivity_by_axis_W_per_m_K": {"a": 5.4, "b": 4.5, "c": 5.7}, "principal_conductivities_W_per_m_K": [4.5, 5.3, 5.8], "isotopically_pure_conductivity_W_per_m_K": 5.3, "conductivity_in_100_nm_grains_W_per_m_K": 3.5, "conductivity_by_axis_within_one_100_nm_grain_W_per_m_K": {"a": 3.5, "b": 3.1, "c": 4.0}, "frequency_below_which_heat_is_carried_in_100_nm_grains_cm-1": {"50%": 79, "90%": 271}, "percent_of_heat_by_the_lowest_three_branches_in_100_nm_grains": 59, "lattice_thermal_diffusivity_mm2_per_s": 2.1, "isochoric_heat_capacity_MJ_per_m3_K": 2.46, "heat_carriers": {"median_free_path_nm": 39, "median_speed_km_per_s": 3.0, "median_lifetime_ps": 11, "percent_of_heat_capacity_that_carries_half_the_heat": 0.61}, "frequency_below_which_heat_is_carried_cm-1": {"50%": 59, "90%": 222}, "percent_of_heat_by_frequency_cm-1": {"0 to 50": 38, "50 to 100": 38, "100 to 150": 9, "150 to 200": 4, "200 to 250": 4, "250 to 300": 2, "300 to 350": 1, "over 350": 4}, "percent_of_heat_by_branch": {"1": 29, "2": 23, "3": 20, "4": 5, "5": 2, "6": 2, "7 to 60": 19}, "modes_that_carry_the_most_heat": [{"branch": 3, "at": "q = (1/5, 0, 0)", "equivalent_wavevectors": 2, "frequency_cm-1": 43, "speed_km_per_s": 6.1, "lifetime_ps": 42, "percent_of_heat": 4.7}, {"branch": 3, "at": "q = (0, 1/5, 0)", "equivalent_wavevectors": 2, "frequency_cm-1": 42, "speed_km_per_s": 5.7, "lifetime_ps": 30, "percent_of_heat": 3.3}, {"branch": 1, "at": "q = (1/5, 1/5, 0)", "equivalent_wavevectors": 4, "frequency_cm-1": 31, "speed_km_per_s": 3.0, "lifetime_ps": 57, "percent_of_heat": 3.0}, {"branch": 3, "at": "q = (0, 0, 1/7)", "equivalent_wavevectors": 2, "frequency_cm-1": 56, "speed_km_per_s": 5.7, "lifetime_ps": 19, "percent_of_heat": 2.6}, {"branch": 1, "at": "q = (1/5, 0, 0)", "equivalent_wavevectors": 2, "frequency_cm-1": 22, "speed_km_per_s": 3.3, "lifetime_ps": 75, "percent_of_heat": 2.4}, {"branch": 1, "at": "q = (0, 0, 1/7)", "equivalent_wavevectors": 2, "frequency_cm-1": 31, "speed_km_per_s": 3.3, "lifetime_ps": 51, "percent_of_heat": 2.4}, {"branch": 3, "at": "q = (1/5, 1/5, 0)", "equivalent_wavevectors": 4, "frequency_cm-1": 61, "speed_km_per_s": 5.8, "lifetime_ps": 11, "percent_of_heat": 2.1}, {"branch": 1, "at": "q = (0, 1/5, 1/7)", "equivalent_wavevectors": 4, "frequency_cm-1": 39, "speed_km_per_s": 3.3, "lifetime_ps": 29, "percent_of_heat": 2.1}], "heat_capacity_weighted_anharmonic_linewidth_percent_of_frequency": 1.7, "cubic_forces_at_classical_thermal_displacements_percent_of_harmonic": 16, "four_phonon_percent_of_heat_carrying_phonons_scattering": 4, "tunnelling_percent_of_conductivity": 8}, "structure": {"cell": {"a": 10.225, "b": 9.265, "c": 5.49, "beta": 105.64}, "sites": [["Sr", "4e", 0, 0.1931, 0.25], ["Mg", "4e", 0, 0.5889, 0.25], ["Ge", "8f", 0.2191, 0.0969, 0.7906], ["O", "8f", 0.1065, 0.4176, 0.1294], ["O", "8f", 0.1426, 0.2599, 0.694], ["O", "8f", 0.1451, 0.0194, 0.0213]], "relaxed_in": "r²SCAN", "starting_structure": "a guess, made by putting other elements into another crystal's structure, and relaxing or resizing it with learned potentials"}, "ground_state": {"method": "r²SCAN", "program": "dft", "energy_above_hull_meV_per_atom": 0, "magnetic_order": "none"}, "notes_on_the_results": {"notes": ["The direction of the lowest principal value lies along b.", "The conductivity would be 4% higher without four-phonon scattering, and unchanged in the relaxation-time approximation.", "Our own correction for the longest sound waves, which phono3py's mesh samples poorly, gives 16% of the conductivity.", "The grains' walls are taken to scatter every phonon. The conductivity in grains includes 0.42 W/(m K) of tunnelling, which was calculated again with the walls' scattering added to the modes' widths. The values by axis within one grain include tunnelling.", "Tunnelling isn't calculated again for the mean values without four-phonon scattering and with one isotope of each element, but is held at 0.42 W/(m K).", "By the fitted force constants, the lowest optical mode at Γ is 76 cm⁻¹, with 60% of its kinetic energy on Sr and 30% on Ge; and the lowest mode of the waves that double the cell, at q = (1/2, 1/2, 0), is 60 cm⁻¹, with 39% of its kinetic energy on Ge, 39% on Sr and 18% on O. A mode can be low because its atoms are heavy, so these shares needn't show which atom is held most loosely.", "A separate calculation of its harmonic spectrum, by frozen waves, found no imaginary mode at its own wavevectors."]}, "run_times": {"this_property": ["Drawing of randomly displaced supercells: 2 s on 4 vCPUs (AMD EPYC).", "r²SCAN single point, 70 runs: from 7 s (80 atoms, 4 k-points) to 28 s (100 atoms, 6 k-points) on 16 vCPUs, summing to 15 min.", "r²SCAN single point, 4 runs (60 atoms, 4 k-points): 14 to 16 s each on 4 vCPUs (AMD EPYC), summing to 59 s.", "r²SCAN DFPT permittivity and Born charges with their ground state (20 atoms, 40 k-points, further k-points of its own for the field's response): 22 s on 16 vCPUs (AMD EPYC).", "phono3py and FourPhonon, phonon Boltzmann transport with three-phonon scattering and randomly sampled four-phonon processes, after a fit of force constants to given forces (20 atoms, 350 three-phonon q-points): 8.9 min on 16 vCPUs (AMD EPYC).", "Together these used 6.6 vCPU-hours."]}}